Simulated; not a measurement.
{"material": "Pnma Sr₂Si(100) on F-43m InSb(110)", "family": "junctions of semiconductors and insulators", "design": {"substrate": "InSb", "film": "Sr2Si", "fit": 1}, "method": "One abrupt interface between two stoichiometric slabs in vacuum, at 0 K, with the film strained to the substrate. Indices are on the axes of each space group's standard setting. Each crystal was relaxed beforehand in r²SCAN+rVV10 in VASP. The learned potential PET-MAD ranked its faces and endings, and with D3 chose the arrangement, and but for magnetic metals and some other magnets set the film's thinning and inner displacements and each slab's far face, which DFT holds as they are. r²SCAN+rVV10 in our DFT code (PAW, 480 eV, dipole correction) relaxed up to 6 Å on each side of the interface, and the same atoms of each slab alone, for up to three pairs of endings. The values are those of the pair with the highest work of separation less the cost of its two cuts, which is the potential's less what the bare slabs gain in DFT. Band edges are those of the unstrained bulk crystals in HSE06, plus any spin–orbit shift from r²SCAN in VASP, lined up by the atoms' potentials in each slab's middle, and followed to the interface along any field there.", "check_against_measurements": {"summary": "The valence offsets were compared with published measurements on 103 pairs, whatever face was measured, and the conduction offsets on 40, many of them derived from measured gaps. They were 0.91 and 0.93 eV off (root mean square). Half of the valence offsets were within 0.38 eV, but 19 missed by over 1 eV, and the worst by 3.9 eV. Sorted afterwards, those with a face that is said to be made neutral by a partly filled plane, or with a warning of a field, did no better than predicting no change, and those with a gap of over 6 eV were about 1.2 eV off. The work and the dipole are unchecked. About a fifth of the library was added after this comparison: most of its magnets, ordered alloys and semimetals, every crystal of over 24 atoms, and those with Pr, Nd or a noble gas.", "properties": {"valence offset": {"bar": "missed, with a mean error in a change of 0.92 eV, against a bar of 0.35 and 1.76 for predicting no change", "least_change_taken_as_resolved": "0.95 eV"}, "conduction offset": {"bar": "missed, with a mean error in a change of 0.70 eV, against a bar of 0.35 and 1.42 for predicting no change", "least_change_taken_as_resolved": "0.95 eV"}}}, "known_limit": "Our DFT code often warns that a k-mesh, which is shifted off Γ, lacks the crystal's symmetry. For 107 bulk crystals with that warning, the HSE06 gaps were within 0.1 eV of VASP's. Its effect on the slabs is untested.", "warnings": ["Nothing tests how far the two crystals would react in time, or whether this interface could be grown. Other faces, endings or oxygen contents can give very different values."], "caution": "Some of these results are doubtful; see the notes after them.", "substrate": {"formula": "InSb", "space_group": "F-43m", "lattice_lengths_A": [6.528, 6.528, 6.528], "face": "(110)", "cells_in_the_ending": 1, "outer_planes_before_relaxing": "InSb, InSb at 2.3 Å", "on_the_relaxed_bare_face": "each element's outermost atom lies at a depth of 0.0 Å for Sb and 0.8 Å for In", "hse06_gap_eV": 0.09, "r2scan_rvv10_gap_without_spin_orbit_coupling_eV": 0.09, "spin_orbit_coupling_included": true, "bare_ionisation_energy_eV": 4.59, "bare_electron_affinity_eV": 4.5}, "film": {"formula": "Sr2Si", "space_group": "Pnma", "lattice_lengths_A": [8.091, 5.12, 9.56], "face": "(100)", "cells_in_the_ending": 1, "outer_planes_before_relaxing": "Sr, Sr at 1.1 Å, Si₂ at 1.9 Å, Sr at 2.7 Å", "on_the_relaxed_bare_face": "each element's outermost atom lies at a depth of 0.0 Å for Sr and 1.3 Å for Si", "note": "The lattice lengths are the unstrained crystal's, and the bare levels the strained film's.", "hse06_gap_eV": 0.79, "r2scan_rvv10_gap_without_spin_orbit_coupling_eV": 0.59, "spin_orbit_coupling_included": true, "bare_ionisation_energy_eV": 2.57, "bare_electron_affinity_eV": 1.78}, "fit": "3 cells of Sr₂Si(100) on 5 of InSb(110), with [011] along [1-11], in 150.6 Å² and 208 atoms; the film is strained by +4.2% and −1.6% in the plane and −0.9% along its normal", "values": {"valence_offset_eV": -0.22, "conduction_offset_eV": 0.48, "work_of_separation_J_per_m2": 1.23, "shortest_distance_across_A": 2.5, "interface_dipole_eV": -2.24, "alignment": "straddling (type I), with the lower conduction edge in InSb and the higher valence edge in InSb"}, "standard_errors": {"valence_offset_eV": 0.2, "conduction_offset_eV": 0.2, "interface_dipole_eV": 0.2}, "definitions": {"valence_offset_eV": "The film's valence edge less the substrate's.", "conduction_offset_eV": "The film's conduction edge less the substrate's.", "work_of_separation_J_per_m2": "The energy to part the interface into two relaxed slabs, with the film still strained.", "shortest_distance_across_A": "The shortest distance between an atom of the substrate and one of the film.", "interface_dipole_eV": "How far joining raises the film's levels against the substrate's, from where a common vacuum level puts them.", "standard_errors": "Rough allowances for tied endings, a field in a slab, charge in r²SCAN's bands or a semimetal's gap on the k-mesh. They aren't statistical, and leave out the method's own error."}, "search": ["the learned potential PET-MAD, with D3's dispersion, relaxed 32 placings, and has a work of separation of 1.29 J/m² for this one", "InSb ends, before relaxing and in one cell of its face, in InSb, InSb at 2.3 Å", "Sr₂Si ends, before relaxing and in one cell of its face, in Sr, Sr at 1.1 Å, Si₂ at 1.9 Å, Sr at 2.7 Å"], "other_endings": [], "bonding": "shortest distance across 2.50 Å (Si–In, the film's atom first); contacts within 1.17 times their covalent radii and 0.7 Å of both atoms' shortest: Si–In 3.3 per nm² at 2.50–2.87 Å, Sr–Sb 11.3 per nm² at 3.08–3.89 Å, Sr–In 4.6 per nm² at 3.32–3.76 Å", "structure": {"cell_A": [[-9.231, 6.528, 0.0], [-4.616, -13.055, 0.0], [0.0, 0.0, 60.48]], "symbols": "In Sb In Sb In Sb In Sb In Sb In Sb In Sb In Sb In Sb In Sb In Sb In Sb In Sb In Sb In Sb In Sb In Sb In Sb In Sb In Sb In Sb In Sb In Sb In Sb In Sb In Sb In Sb In Sb In Sb In Sb In Sb In Sb In Sb In Sb In Sb In Sb In Sb In Sb In Sb In Sb In Sb In Sb In Sb In Sb In Sb In Sb In Sb In Sb In Sb In Sb Sr Sr Si Si Sr Sr Sr Sr Si Si Sr Sr Sr Sr Si Si Sr Sr Sr Sr Si Si Sr Sr Sr Sr Si Si Sr Sr Sr Sr Si Si Sr Sr Sr Sr Si Si Sr Sr Sr Sr Si Si Sr Sr Sr Sr Si Si Sr Sr Sr Sr Si Si Sr Sr Sr Sr Si Si Sr Sr Sr Sr Si Si Sr Sr Sr Sr Si Si Sr Sr Sr Sr Si Si Sr Sr Sr Sr Si Si Sr Sr Sr Sr Si Si Sr Sr Sr Sr Si Si Sr Sr Sr Sr Si Si Sr Sr", "substrate_atoms": 100, "positions_from_the_learned_potential_A": [[-6.93, -2.79, 8.25], [-9.23, -1.43, 7.43], [-9.22, -6.58, 9.93], [-6.92, -4.94, 10.03], [-6.92, -3.26, 12.3], [-9.23, -1.63, 12.3], [-9.23, -6.53, 14.61], [-6.92, -4.9, 14.61], [-6.92, -3.26, 16.92], [-9.23, -1.63, 16.92], [-9.23, -6.53, 19.23], [-6.92, -4.9, 19.23], [-6.92, -3.26, 21.53], [-9.23, -1.63, 21.53], [-9.23, -6.53, 23.84], [-6.92, -4.9, 23.84], [-6.81, -3.19, 26.06], [-9.15, -1.53, 26.36], [-8.96, -4.53, 29.88], [-6.85, -5.14, 28.19], [-6.93, 3.73, 8.25], [-9.23, 5.1, 7.43], [-9.22, -0.06, 9.93], [-6.92, 1.58, 10.03], [-6.92, 3.26, 12.3], [-9.23, 4.9, 12.3], [-9.23, 0.0, 14.61], [-6.92, 1.63, 14.61], [-6.92, 3.26, 16.92], [-9.23, 4.9, 16.92], [-9.23, 0.0, 19.23], [-6.92, 1.63, 19.23], [-6.92, 3.26, 21.53], [-9.23, 4.9, 21.53], [-9.23, 0.0, 23.84], [-6.92, 1.63, 23.84], [-6.83, 3.4, 26.0], [-9.27, 4.99, 26.33], [-9.52, -0.12, 29.07], [-7.15, 1.87, 28.41], [-2.31, -2.79, 8.25], [-4.62, -1.43, 7.43], [-4.61, -6.58, 9.93], [-2.3, -4.94, 10.03], [-2.31, -3.26, 12.3], [-4.62, -1.63, 12.3], [-4.62, -6.53, 14.61], [-2.31, -4.9, 14.61], [-2.31, -3.26, 16.92], [-4.62, -1.63, 16.92], [-4.62, -6.53, 19.23], [-2.31, -4.9, 19.23], [-2.31, -3.26, 21.53], [-4.62, -1.63, 21.53], [-4.62, -6.53, 23.84], [-2.31, -4.9, 23.84], [-2.48, -3.22, 26.07], [-4.6, -1.4, 26.46], [-4.58, -4.43, 29.66], [-2.66, -5.6, 27.92], [-6.93, -9.32, 8.25], [-9.23, -7.96, 7.43], [-4.61, -0.06, 9.93], [-2.3, 1.58, 10.03], [-6.92, -9.79, 12.3], [-9.23, -8.16, 12.3], [-4.62, 0.0, 14.61], [-6.92, -11.42, 14.61], [-6.92, -9.79, 16.92], [-9.23, -8.16, 16.92], [-4.62, 0.0, 19.23], [-2.31, 1.63, 19.23], [-6.92, -9.79, 21.53], [-9.23, -8.16, 21.53], [-4.62, 0.0, 23.84], [-6.92, -11.42, 23.84], [-7.02, -9.68, 25.98], [-9.21, -7.94, 26.3], [-4.69, 2.28, 29.64], [-6.71, -10.7, 28.6], [-11.54, -2.79, 8.25], [-4.62, -7.96, 7.43], [-9.22, 6.47, 9.93], [-11.53, -4.94, 10.03], [-11.54, -3.26, 12.3], [-4.62, -8.16, 12.3], [0.0, 0.0, 14.61], [-11.54, -4.9, 14.61], [-11.54, -3.26, 16.92], [-4.62, -8.16, 16.92], [0.0, 0.0, 19.23], [-11.54, -4.9, 19.23], [-11.54, -3.26, 21.53], [-4.62, -8.16, 21.53], [0.0, 0.0, 23.84], [-11.54, -4.9, 23.84], [-11.52, -3.06, 25.94], [-4.69, -8.11, 26.0], [-4.66, -12.75, 28.74], [-11.51, -4.53, 28.36], [-6.21, 0.29, 53.05], [-4.41, -3.26, 52.52], [-7.69, -2.42, 51.77], [-2.88, -5.71, 51.42], [-9.13, 0.47, 50.74], [-6.41, -4.96, 49.72], [-5.61, -0.79, 49.42], [-2.9, -6.02, 48.25], [-9.04, 0.01, 47.54], [-4.42, -3.25, 47.52], [-7.53, -2.74, 46.75], [-5.63, -6.22, 45.67], [-6.38, 0.5, 45.38], [-4.48, -2.98, 44.3], [-7.58, -2.47, 43.53], [-2.97, -5.73, 43.51], [-9.09, 0.28, 42.74], [-6.38, -4.94, 41.66], [-5.63, -0.79, 41.37], [-2.91, -6.0, 40.29], [-9.04, 0.01, 39.52], [-4.42, -3.25, 39.51], [-7.53, -2.74, 38.73], [-5.63, -6.22, 37.66], [-6.38, 0.5, 37.37], [-4.48, -2.98, 36.28], [-7.58, -2.47, 35.51], [-2.97, -5.73, 35.5], [-9.1, 0.35, 34.75], [-6.25, -5.16, 33.44], [-5.73, -0.89, 33.32], [-2.66, -6.12, 32.04], [-8.78, -0.42, 31.6], [-4.17, -3.06, 31.73], [-6.59, -1.59, 29.27], [-4.28, -8.36, 29.02], [-10.83, -1.89, 53.05], [-9.02, -5.44, 52.52], [-12.31, -4.59, 51.77], [-7.49, -7.89, 51.42], [-4.51, -8.23, 50.74], [-11.03, -7.13, 49.72], [-10.22, -2.96, 49.42], [-7.51, -8.19, 48.25], [-4.42, -8.69, 47.54], [-9.04, -5.43, 47.52], [-12.14, -4.92, 46.75], [-10.25, -8.4, 45.67], [-10.99, -1.67, 45.38], [-9.1, -5.16, 44.3], [-12.2, -4.65, 43.53], [-7.58, -7.91, 43.51], [-4.48, -8.42, 42.74], [-10.99, -7.11, 41.66], [-10.25, -2.96, 41.37], [-7.52, -8.18, 40.29], [-4.42, -8.69, 39.52], [-9.04, -5.43, 39.51], [-12.14, -4.92, 38.73], [-10.25, -8.4, 37.66], [-10.99, -1.67, 37.37], [-9.1, -5.16, 36.28], [-12.2, -4.65, 35.51], [-7.58, -7.91, 35.5], [-4.47, -8.4, 34.92], [-10.96, -7.42, 33.79], [-9.93, -2.91, 33.37], [-7.42, -8.45, 31.63], [-4.4, -8.59, 32.01], [-9.14, -5.71, 32.1], [-12.16, -4.73, 31.48], [-10.84, -7.69, 29.13], [-6.21, -10.59, 53.05], [-9.02, 5.44, 52.52], [-3.08, -0.24, 51.77], [-7.49, 2.99, 51.42], [-4.51, 2.65, 50.74], [-1.8, -2.78, 49.72], [-5.61, -11.67, 49.42], [-7.51, 2.69, 48.25], [-4.42, 2.19, 47.54], [-9.04, 5.45, 47.52], [-2.91, -0.57, 46.75], [-10.25, 2.48, 45.67], [-6.38, -10.37, 45.38], [-9.1, 5.72, 44.3], [-2.97, -0.29, 43.53], [-7.58, 2.97, 43.51], [-4.48, 2.46, 42.74], [-1.76, -2.76, 41.66], [-5.63, -11.66, 41.37], [-7.52, 2.7, 40.29], [-4.42, 2.19, 39.52], [-9.04, 5.45, 39.51], [-2.91, -0.57, 38.73], [-10.25, 2.48, 37.66], [-6.38, -10.37, 37.37], [-9.1, 5.72, 36.28], [-2.97, -0.29, 35.51], [-7.58, 2.97, 35.5], [-4.51, 2.46, 34.98], [-1.66, -2.68, 33.6], [-5.85, -11.55, 33.45], [-7.36, 2.42, 31.83], [-4.33, 1.8, 32.11], [-9.02, 5.5, 31.27], [-2.89, -0.43, 30.45], [-10.01, 3.34, 29.19]], "relaxed_positions_A": [[-6.93, -2.79, 8.25], [-9.23, -1.43, 7.43], [-9.22, -6.58, 9.93], [-6.92, -4.94, 10.03], [-6.92, -3.26, 12.3], [-9.23, -1.63, 12.3], [-9.23, -6.53, 14.61], [-6.92, -4.9, 14.61], [-6.92, -3.26, 16.92], [-9.23, -1.63, 16.92], [-9.23, -6.53, 19.23], [-6.92, -4.9, 19.23], [-6.92, -3.26, 21.53], [-9.23, -1.63, 21.53], [-9.23, -6.53, 23.84], [-6.92, -4.9, 23.84], [-6.81, -3.17, 26.05], [-9.15, -1.51, 26.36], [-8.94, -4.57, 29.89], [-6.86, -5.15, 28.14], [-6.93, 3.73, 8.25], [-9.23, 5.1, 7.43], [-9.22, -0.06, 9.93], [-6.92, 1.58, 10.03], [-6.92, 3.26, 12.3], [-9.23, 4.9, 12.3], [-9.23, 0.0, 14.61], [-6.92, 1.63, 14.61], [-6.92, 3.26, 16.92], [-9.23, 4.9, 16.92], [-9.23, 0.0, 19.23], [-6.92, 1.63, 19.23], [-6.92, 3.26, 21.53], [-9.23, 4.9, 21.53], [-9.23, 0.0, 23.84], [-6.92, 1.63, 23.84], [-6.85, 3.39, 26.03], [-9.28, 5.0, 26.33], [-9.49, -0.07, 29.1], [-7.15, 1.87, 28.43], [-2.31, -2.79, 8.25], [-4.62, -1.43, 7.43], [-4.61, -6.58, 9.93], [-2.3, -4.94, 10.03], [-2.31, -3.26, 12.3], [-4.62, -1.63, 12.3], [-4.62, -6.53, 14.61], [-2.31, -4.9, 14.61], [-2.31, -3.26, 16.92], [-4.62, -1.63, 16.92], [-4.62, -6.53, 19.23], [-2.31, -4.9, 19.23], [-2.31, -3.26, 21.53], [-4.62, -1.63, 21.53], [-4.62, -6.53, 23.84], [-2.31, -4.9, 23.84], [-2.48, -3.22, 26.08], [-4.59, -1.39, 26.45], [-4.58, -4.5, 29.65], [-2.64, -5.62, 27.89], [-6.93, -9.32, 8.25], [-9.23, -7.96, 7.43], [-4.61, -0.06, 9.93], [-2.3, 1.58, 10.03], [-6.92, -9.79, 12.3], [-9.23, -8.16, 12.3], [-4.62, 0.0, 14.61], [-6.92, -11.42, 14.61], [-6.92, -9.79, 16.92], [-9.23, -8.16, 16.92], [-4.62, 0.0, 19.23], [-2.31, 1.63, 19.23], [-6.92, -9.79, 21.53], [-9.23, -8.16, 21.53], [-4.62, 0.0, 23.84], [-6.92, -11.42, 23.84], [-7.04, -9.69, 25.99], [-9.22, -7.94, 26.29], [-4.68, 2.26, 29.69], [-6.72, -10.72, 28.59], [-11.54, -2.79, 8.25], [-4.62, -7.96, 7.43], [-9.22, 6.47, 9.93], [-11.53, -4.94, 10.03], [-11.54, -3.26, 12.3], [-4.62, -8.16, 12.3], [0.0, 0.0, 14.61], [-11.54, -4.9, 14.61], [-11.54, -3.26, 16.92], [-4.62, -8.16, 16.92], [0.0, 0.0, 19.23], [-11.54, -4.9, 19.23], [-11.54, -3.26, 21.53], [-4.62, -8.16, 21.53], [0.0, 0.0, 23.84], [-11.54, -4.9, 23.84], [-11.54, -3.04, 25.94], [-4.74, -8.11, 26.01], [-4.63, -12.74, 28.76], [-11.5, -4.56, 28.33], [-6.22, 0.32, 53.08], [-4.42, -3.23, 52.55], [-7.7, -2.39, 51.81], [-2.89, -5.68, 51.45], [-9.14, 0.5, 50.77], [-6.42, -4.93, 49.76], [-5.62, -0.76, 49.45], [-2.9, -5.99, 48.28], [-9.04, 0.04, 47.57], [-4.43, -3.22, 47.55], [-7.53, -2.71, 46.78], [-5.64, -6.2, 45.7], [-6.38, 0.53, 45.41], [-4.49, -2.95, 44.33], [-7.59, -2.44, 43.56], [-2.97, -5.71, 43.55], [-9.1, 0.31, 42.78], [-6.38, -4.91, 41.69], [-5.64, -0.76, 41.4], [-2.91, -5.97, 40.32], [-9.04, 0.04, 39.55], [-4.43, -3.22, 39.54], [-7.53, -2.71, 38.77], [-5.64, -6.2, 37.69], [-6.38, 0.53, 37.4], [-4.49, -2.95, 36.32], [-7.59, -2.44, 35.55], [-2.97, -5.71, 35.53], [-9.1, 0.35, 34.77], [-6.24, -5.17, 33.46], [-5.76, -0.9, 33.32], [-2.65, -6.11, 32.07], [-8.77, -0.45, 31.62], [-4.14, -3.06, 31.66], [-6.57, -1.63, 29.32], [-4.26, -8.4, 29.04], [-10.83, -1.86, 53.08], [-9.03, -5.41, 52.55], [-12.31, -4.56, 51.81], [-7.5, -7.86, 51.45], [-4.52, -8.2, 50.77], [-11.04, -7.1, 49.76], [-10.23, -2.94, 49.45], [-7.52, -8.17, 48.28], [-4.43, -8.66, 47.57], [-9.04, -5.4, 47.55], [-12.15, -4.89, 46.78], [-10.26, -8.37, 45.7], [-11.0, -1.64, 45.41], [-9.1, -5.13, 44.33], [-12.2, -4.62, 43.56], [-7.59, -7.88, 43.55], [-4.49, -8.39, 42.78], [-11.0, -7.08, 41.69], [-10.26, -2.93, 41.4], [-7.53, -8.15, 40.32], [-4.43, -8.66, 39.55], [-9.04, -5.4, 39.54], [-12.15, -4.89, 38.77], [-10.26, -8.37, 37.69], [-11.0, -1.64, 37.4], [-9.1, -5.13, 36.32], [-12.2, -4.62, 35.55], [-7.59, -7.88, 35.53], [-4.45, -8.39, 34.96], [-10.98, -7.39, 33.83], [-9.94, -2.91, 33.39], [-7.42, -8.44, 31.66], [-4.4, -8.6, 32.04], [-9.14, -5.71, 32.11], [-12.14, -4.73, 31.47], [-10.81, -7.7, 29.17], [-6.22, -10.56, 53.08], [-9.03, 5.47, 52.55], [-3.08, -0.21, 51.81], [-7.5, 3.02, 51.45], [-4.52, 2.68, 50.77], [-1.8, -2.75, 49.76], [-5.62, -11.64, 49.45], [-7.52, 2.71, 48.28], [-4.43, 2.22, 47.57], [-9.04, 5.48, 47.55], [-2.92, -0.54, 46.78], [-10.26, 2.51, 45.7], [-6.38, -10.35, 45.41], [-9.1, 5.75, 44.33], [-2.97, -0.27, 43.56], [-7.59, 3.0, 43.55], [-4.49, 2.49, 42.78], [-1.77, -2.73, 41.69], [-5.64, -11.64, 41.4], [-7.53, 2.73, 40.32], [-4.43, 2.22, 39.55], [-9.04, 5.48, 39.54], [-2.92, -0.54, 38.77], [-10.26, 2.51, 37.69], [-6.38, -10.35, 37.4], [-9.1, 5.75, 36.32], [-2.97, -0.27, 35.55], [-7.59, 3.0, 35.53], [-4.51, 2.47, 35.02], [-1.66, -2.67, 33.63], [-5.83, -11.52, 33.45], [-7.36, 2.43, 31.85], [-4.31, 1.79, 32.16], [-9.0, 5.51, 31.29], [-2.86, -0.43, 30.46], [-10.06, 3.34, 29.24]], "largest_force_eV_per_A": 0.038}, "notes_on_the_results": {"warnings": ["r²SCAN inverts InSb's bands, at least with spin–orbit coupling, so its shifts are those of its p and s levels at Γ, which were told apart once beforehand. Its edges are less sure for that.", "In r²SCAN's narrower gaps the two crystals' bands overlap, so charge that passes between them may make the offsets too small.", "The joined cell has rearranged, moving an atom of In in InSb by 2.6 Å and an atom of Sr in Sr₂Si by 2.7 Å, and another search could end elsewhere."]}, "run_times": ["structure search with the learned potential PET-MAD and D3 (208 atoms): 513 s on 16 vCPUs (AMD EPYC).", "r²SCAN+rVV10 potentials and edges of a bulk crystal in our DFT code, 2 runs (2 to 12 atoms): 5 to 6 s each on 16 vCPUs (AMD EPYC).", "HSE06 band edges of a bulk crystal in our DFT code, 2 runs (2 to 12 atoms): 6 to 10 s each on 16 vCPUs (AMD EPYC).", "r²SCAN+rVV10 relaxation of a slab in our DFT code, 3 runs (100 to 208 atoms): 145 to 1,164 s each on 16 vCPUs (AMD EPYC, Intel Xeon).", "r²SCAN+rVV10 single point of a slab in our DFT code, 3 runs (100 to 208 atoms): 61 to 555 s each on 16 vCPUs (AMD EPYC)."]}